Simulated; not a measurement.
{"formula": "FrGdZnSe3", "space_group": "Cmcm", "property": "effective masses", "method": {"name": "r²SCAN+rVV10 without spin–orbit coupling or phonons, as the bare bands' conductivity masses, averaged over each edge's carriers at 300 K", "program": "The DFT code and BoltzTraP2 26.3.1", "known_error": "We have no test on magnets, whose masses depend strongly on the functional."}, "notes": ["A carrier's mass is the harmonic mean over directions.", "The distance to the next band is the least at one k-point, among the states within 0.1 eV of the edge.", "Spin–orbit coupling on its heavy atoms can change the masses markedly.", "The moments are held in their order, which a real crystal may have lost at 300 K. Another order, even of nearly the same energy, can halve or double a heavy mass.", "The remaining notes are on the crystal's structure and ground state.", "Nearly all the compounds of Fr from which the hull is built are copies of like elements' compounds, so a missing competing phase is likelier than usual.", "The gap in r²SCAN+rVV10 is typically 20 to 30% too narrow, by our tests.", "With spin–orbit coupling a gap in r²SCAN+rVV10 is usually too narrow, so it needn't be nearer the real one than the gap without.", "r²SCAN+rVV10 can choose the wrong magnetic order, or give one to a crystal that really has none."], "caution": "The crystal's structure or ground state is in some doubt; see the notes after the results.", "values": {"electron_mass_mₑ": 1.6, "electron_masses_by_direction_mₑ": {"along a": 1.0, "along c": 1.6, "along b": 3.4}, "electron_density_of_states_mass_mₑ": 1.1, "effective_density_of_conduction_states_at_300_K_per_cm3": 2.7e+19, "distance_to_the_next_conduction_band_of_its_spin_eV": 0.0, "hole_mass_mₑ": 0.79, "hole_masses_by_direction_mₑ": {"along a": 0.31, "along c": 2.8, "along b": 5.7}, "hole_density_of_states_mass_mₑ": 1.4, "effective_density_of_valence_states_at_300_K_per_cm3": 4.2e+19, "distance_to_the_next_valence_band_of_its_spin_eV": 0.01}, "structure": {"cell": {"a": 4.167, "b": 16.111, "c": 11.011}, "sites": [["Fr", "4c", 0, 0.26, 0.25], ["Gd", "4a", 0, 0, 0], ["Zn", "4c", 0, 0.5406, 0.25], ["Se", "4c", 0, 0.948, 0.25], ["Se", "8f", 0, 0.3825, 0.5602]], "relaxed_in": "r²SCAN+rVV10", "starting_structure": "a guess, made by putting other elements into another crystal's structure, with its cell estimated from like compounds, by learned potentials and a fit to DFT's volumes"}, "ground_state": {"method": "r²SCAN+rVV10", "program": "dft", "energy_above_hull_meV_per_atom": 0, "magnetic_order": "antiferromagnetic"}, "notes_on_the_results": {"notes": ["The magnetic cell is twice as large as the crystal's primitive cell. That folds the bands, so the next band can be the same one, brought from another wavevector.", "The remaining notes are on the crystal's structure and ground state.", "The ground state's band edges weren't searched for again with spin–orbit coupling, so its gap with that may be too wide."]}, "run_times": {"this_property": ["r²SCAN+rVV10 single point with band energies, 6 runs (24 atoms, 72 k-points, spin-polarised): from 5.2 min (bands at 26 k-points) to 21 min (bands at 261 k-points) on 16 vCPUs (Intel Xeon), summing to 89 min.", "BoltzTraP2, band interpolation and Boltzmann transport (24 atoms, 40 bands, 692 irreducible k-points): 17 s on 4 vCPUs (AMD EPYC).", "Together these used 24 vCPU-hours."]}}